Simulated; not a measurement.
{"reaction": "Ru(chd)(CO)2 + Si(OH)(NH2)3 → RuH(OSi(NH2)3)(chd)(CO)2", "site": "Si(OH)(NH2)3 stands for a silanol on nitride. The surface is silicon nitride.", "fragment": "Ru(chd)(CO)2 is a fragment of the precursor Ru(chd)(CO)3, and the cost of making it is left out.", "what": "Oxidative addition. It breaks H–O, and makes Ru–H and Ru–O.", "abbreviations": {"chd": "1,3-cyclohexadiene, C6H8"}, "about": "In area-selective deposition, unwanted growth often starts at a few sites or flaws of the surface that should stay bare. This is one first reaction at such a site, of a precursor, a fragment of one, an inhibitor, a co-reactant or a by-product. The second reactant is a small molecule that stands for one site of a surface, and its other groups only cap the bonds that would go on into the solid. It's free in the gas, so it lacks the solid's stiffness, crowding and neighbouring sites, and a cap that bends round and binds can set a value or a trend. Each molecule is taken as a monomer, though some dimerise, as many of Al's do. The entropies and rates are those of two free molecules, so they don't give a chance of sticking to a surface. The reaction was listed by rule, so the same pair may react faster in another way, and its molecules may never have been made. A complex may be held by a cap, and needn't be the lowest. Formulas show which atoms were joined at the start, and no multiple bonds.", "method": {"program": "PySCF 2.15.1, in Gaussian basis sets with density fitting. Elements beyond Kr have scalar-relativistic core potentials, and lighter ones no relativity.", "search": "The learned potential OrbMol-v2 searched each molecule's shapes, conformers and spins. It sought the path from random guesses with the bonds half made, and by drawing the free molecules together, and followed each saddle down on both sides. Isomers of one complex are taken to interconvert freely.", "structures": "The lowest few forms of each molecule and the lowest path's saddles were relaxed in ωB97X-D3(BJ), in def2-TZVP with def2-SVP on C and H. So were that path's intermediates, and the reactants' complex and the deepest one where the potential binds them by over 34 kJ/mol, in one whole spin. That functional also gave the harmonic vibrations (by finite differences), the dipoles, the Mayer bond orders and the Hirshfeld charges, whose free atoms are spherical, spin-restricted Hartree–Fock ones.", "energies": "Single points on those structures in def2-TZVPD, with no counterpoise correction. ωB97M-V is the main method, and each molecule has the spin that is lowest in it. Open shells are unrestricted, and so is a singlet saddle, pair's complex or molecule with a partly filled d shell, where ωB97X-D3(BJ) finds that lower. Those states were tested for stability only in that functional, from which the others start. The d⁰ molecules of Cr, Ru and Os were tested too, unless a doubt says otherwise, but are taken as open shells only where all four functionals prefer that by 8 kJ/mol or more, since exact exchange favours it. Other singlet molecules are restricted and untested. r²SCAN has no exact exchange, and usually puts barriers too low. Spin–orbit coupling is left out, but for the levels of free O, OH and halogen atoms, which are from separate first-order PBE0 runs in our DFT code.", "thermal_terms": "Ideal gases at 1 bar, of rigid rotors with unscaled harmonic vibrations, each in one conformer. The entropy of modes under about 100 cm⁻¹ is damped by Grimme's formula. All the methods share these terms.", "rates": "Transition-state theory from the free reactants over each saddle, with Eckart's tunnelling. That is in series with their meeting, as hard spheres 5 Å across, and with the products' parting, by detailed balance with such a meeting (or for a single product, with its falling apart at kT/h). They're forward rates, in the limit of high pressure, with any complex in a steady state. An error of 10 kJ/mol changes one eightfold at 300 °C. The shared entropies' error can be tenfold too, and isn't in the spread."}, "known_errors": ["Against measurements on small molecules, ωB97M-V missed three of our five marks. Its reaction enthalpies are off by 7 kJ/mol on average (8%) in 27 cases with no transition metal, which passed, and by 20 (24%) in 14 with one, which missed. Its 16 rates of abstraction are off threefold on average, which passed. Its 12 other rates are off twentyfold, and their changes between like cases by 106%, which missed. The worst are its only two of transition metals: Ti(NMe2)4 with NH3 is ten million times too slow, for no known reason, and Fe(CO)4 with H2, which changes spin, 20,000 times too fast. Its 20 activation energies are off by 7 kJ/mol (42%), which missed. In that order CCSD(T), which lacks that Ti case, is off by 6%, 16%, elevenfold, eightfold and 21%. Four more cases have no calculated rate. Nearly all the rates are of silanes and germanes, and none is of Mo, W, Ru, Rh or Ir, nor of an exchange between centres, a silylation, an addition to an oxo or a transfer of O.", "In 47 random cases with a rate, most of them small, a separate search from other random starts gave one over ten times higher in 1 (2%), by 300,000 times, and over ten times lower in 2.", "DFT refines only the potential's lowest saddle for a stage, unless that fails. ", "No site's model was checked against a measurement on a surface. So a small difference between two sites may be chance."], "molecules": {"Ru(chd)(CO)2": {"spin": "singlet", "charges_e": ["Ru +0.30"], "dipole_D": 2.56, "symmetry_number": 1}, "Si(OH)(NH2)3": {"spin": "singlet", "reacting_bonds": ["H–O 0.96 Å, order 0.94"], "dipole_D": 1.44, "symmetry_number": 1}, "RuH(OSi(NH2)3)(chd)(CO)2": {"search": "This form is from a further search, which made its ligands change places. It's 19 kJ/mol under the first search's in ωB97M-V, from which the path was sought.", "spin": "singlet", "reacting_bonds": ["Ru–H 1.57 Å, order 0.87", "Ru–O 2.10 Å, order 0.47"], "charges_e": ["Ru +0.33"], "dipole_D": 3.93, "symmetry_number": 1}}, "the_parted_bond_in_the_product": "H–O 2.66 Å, order 0.00", "reaction_enthalpy_at_298_K_kJ_mol": {"ωB97M-V": -67.4, "PW6B95-D3(BJ)": -54.3, "PBE0-D3(BJ)": -52.4, "r²SCAN-D4": -69.4, "range": "17.0 kJ/mol, 28% of their mean size", "signs": "agree"}, "of_which_zero_point_kJ_mol": 2.9, "reaction_entropy_at_298_K_J_mol_K": -194.8, "ωB97M-V_reaction_free_energy_at_1_bar_kJ_mol": {"100 °C": 6.5, "200 °C": 27.7, "300 °C": 49.1, "400 °C": 70.5}, "paths": [{"whole_spin": "singlet", "tries": 360, "path": "The lowest found. A lower one may exist.", "stages": [{"saddle_between": "the reactants' complex and the product, by descents on the potential, whose saddle is like this one", "imaginary_mode_cm-1": "1135i", "enthalpy_over_the_free_reactants_at_298_K_kJ_mol": {"ωB97M-V": 75.9, "PW6B95-D3(BJ)": 89.1, "PBE0-D3(BJ)": 84.4, "r²SCAN-D4": 70.4, "range": "18.7 kJ/mol, 23% of their mean size", "signs": "agree"}, "of_which_zero_point_kJ_mol": -7.8, "entropy_at_298_K_J_mol_K": -193.9, "parting": ["H–O 1.51 Å, order 0.20"], "forming": ["Ru–H 1.60 Å, order 0.62", "Ru–O 2.14 Å, order 0.46"], "charge_on_the_first_reactants_atoms_e": 0.26, "structure_Å": "Ru 0.00 0.00 0.00; C 1.03 0.55 1.77; H 1.60 -0.19 2.33; C -0.38 0.73 1.99; H -0.93 0.10 2.69; C -1.02 1.63 1.10; H -2.11 1.62 1.09; C -0.36 2.96 0.75; H -0.84 3.37 -0.15; H -0.55 3.69 1.56; C 1.16 2.78 0.53; H 1.73 3.39 1.25; H 1.45 3.14 -0.47; C 1.56 1.32 0.68; H 2.60 1.10 0.40; C 1.22 -1.31 -0.64; O 2.03 -2.03 -0.99; C -0.17 0.96 -1.74; O -0.21 1.57 -2.70; N -1.03 -3.35 -1.73; H -0.18 -3.20 -2.25; H -1.01 -4.19 -1.18; Si -2.14 -2.09 -1.36; N -3.59 -2.89 -0.89; H -4.11 -3.46 -1.54; H -4.19 -2.45 -0.22; N -2.13 -1.14 -2.81; H -2.18 -1.63 -3.70; H -2.70 -0.31 -2.84; O -1.84 -1.09 -0.12; H -0.59 -1.31 0.70"}], "lowest_complexes_found": [{"what": "the reactants' complex", "enthalpy_over_the_free_reactants_at_298_K_kJ_mol": {"ωB97M-V": -109.7, "PW6B95-D3(BJ)": -100.8, "PBE0-D3(BJ)": -108.8, "r²SCAN-D4": -108.6, "range": "8.9 kJ/mol, 8% of their mean size", "signs": "agree"}, "entropy_at_298_K_J_mol_K": -204.2, "parting": ["H–O 0.97 Å, order 0.89"], "forming": ["Ru–H 2.88 Å, order 0.00", "Ru–O 3.51 Å, order 0.00"], "other_bonds_between_the_two": ["Ru–N 2.26 Å, order 0.37"], "charge_on_the_first_reactants_atoms_e": -0.13}]}], "rates": {"°C": [100, 200, 300, 400], "log10_rate_constant_cm3_per_molecule_and_s": {"ωB97M-V": [-26.9, -24.7, -23.3, -22.2], "PW6B95-D3(BJ)": [-28.7, -26.2, -24.5, -23.2], "PBE0-D3(BJ)": [-28.1, -25.7, -24.0, -22.9], "r²SCAN-D4": [-26.1, -24.1, -22.8, -21.8], "range": [2.6, 2.1, 1.7, 1.4]}, "ωB97M-V_log10_chance_per_collision": [-17.3, -15.2, -13.8, -12.8], "ωB97M-V_limited_at_300_°C_by": "a saddle", "ωB97M-V_tunnelling_factor_at_the_highest_saddle": [2.5, 1.7, 1.4, 1.3]}, "doubts": ["Some of these results are doubtful; see the notes after them."], "notes_on_the_results": {"doubts": ["In the product the new group has bent back and binds the metal again (Ru–N 2.17 Å, order 0.43), which lowers its enthalpy and entropy. A surface may not allow that, unless it's by a neighbouring group of the site itself.", "On the potential the singlet saddle's descent towards the products stops in a strained form, about 61 kJ/mol over them. The way between the two wasn't sought, so the barrier may be higher."]}, "run_times": ["search over shapes, conformers and spins, with the learned potential OrbMol-v2, 2 runs (12 to 19 atoms): 25 to 74 s each on 4 vCPUs (AMD EPYC, Intel Xeon).", "ωB97X-D3(BJ) relaxations and vibrations, and single points in four functionals, in PySCF, 2 runs (12 to 19 atoms): 212 to 1,998 s each on 8 vCPUs (AMD EPYC).", "search over shapes, conformers and spins, with the learned potential OrbMol-v2 (31 atoms): 215 s on 16 vCPUs (Intel Xeon).", "ωB97X-D3(BJ) relaxations and vibrations, and single points in four functionals, in PySCF, 3 runs (31 atoms): 3,885 to 11,744 s each on 32 vCPUs (AMD EPYC, Intel Xeon).", "search for a reaction's path, with the learned potential OrbMol-v2, 3 runs (31 atoms): 1,644 to 2,358 s each on 16 vCPUs (AMD EPYC).", "ωB97X-D3(BJ) saddle search and vibrations, and single points in four functionals, in PySCF (31 atoms): 3,685 s on 32 vCPUs (AMD EPYC).", "ωB97X-D3(BJ) relaxation of a complex, its vibrations, and single points in four functionals, in PySCF (31 atoms): 3,754 s on 32 vCPUs (AMD EPYC).", "search for forms with the ligands in other places, with the learned potential OrbMol-v2 (31 atoms): 129 s on 4 vCPUs (AMD EPYC)."]}